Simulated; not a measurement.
{"material": "I-42m Cu₂CdGeTe₄(001) on F-43m ZnTe(100)", "family": "junctions of semiconductors and insulators", "design": {"substrate": "ZnTe", "film": "Cu2CdGeTe4", "fit": 1}, "method": "One abrupt interface between two stoichiometric slabs in vacuum, at 0 K, with the film strained to the substrate. Indices are on the axes of each space group's standard setting. Each crystal was relaxed beforehand in r²SCAN+rVV10 in VASP. The learned potential PET-MAD ranked its faces and endings, and with D3 chose the arrangement, and but for magnetic metals and some other magnets set the film's thinning and inner displacements and each slab's far face, which DFT holds as they are. r²SCAN+rVV10 in our DFT code (PAW, 480 eV, dipole correction) relaxed up to 6 Å on each side of the interface, and the same atoms of each slab alone, for up to three pairs of endings. The values are those of the pair with the highest work of separation less the cost of its two cuts, which is the potential's less what the bare slabs gain in DFT. Band edges are those of the unstrained bulk crystals in HSE06, plus any spin–orbit shift from r²SCAN in VASP, lined up by the atoms' potentials in each slab's middle, and followed to the interface along any field there.", "check_against_measurements": {"summary": "The valence offsets were compared with published measurements on 103 pairs, whatever face was measured, and the conduction offsets on 40, many of them derived from measured gaps. They were 0.91 and 0.93 eV off (root mean square). Half of the valence offsets were within 0.38 eV, but 19 missed by over 1 eV, and the worst by 3.9 eV. Sorted afterwards, those with a face that is said to be made neutral by a partly filled plane, or with a warning of a field, did no better than predicting no change, and those with a gap of over 6 eV were about 1.2 eV off. The work and the dipole are unchecked. About a fifth of the library was added after this comparison: most of its magnets, ordered alloys and semimetals, every crystal of over 24 atoms, and those with Pr, Nd or a noble gas.", "properties": {"valence offset": {"bar": "missed, with a mean error in a change of 0.92 eV, against a bar of 0.35 and 1.76 for predicting no change", "least_change_taken_as_resolved": "0.95 eV"}, "conduction offset": {"bar": "missed, with a mean error in a change of 0.70 eV, against a bar of 0.35 and 1.42 for predicting no change", "least_change_taken_as_resolved": "0.95 eV"}}}, "warnings": ["Spin–orbit coupling may close or invert Cu₂CdGeTe₄'s gap, which these edges don't allow for, so they may be out by a few tenths of an eV.", "Nothing tests how far the two crystals would react in time, or whether this interface could be grown. Other faces, endings or oxygen contents can give very different values."], "caution": "Some of these results are doubtful; see the notes after them.", "substrate": {"formula": "ZnTe", "space_group": "F-43m", "lattice_lengths_A": [6.085, 6.085, 6.085], "face": "(100)", "cells_in_the_ending": 2, "outer_planes_before_relaxing": "Zn, Te₂ at 1.5 Å", "on_the_relaxed_bare_face": "each element's outermost atom lies at a depth of 0.0 Å for Zn and 0.0 Å for Te", "hse06_gap_eV": 2.03, "r2scan_rvv10_gap_without_spin_orbit_coupling_eV": 1.83, "spin_orbit_coupling_included": true, "bare_ionisation_energy_eV": 5.19, "bare_electron_affinity_eV": 3.15}, "film": {"formula": "Cu2CdGeTe4", "space_group": "I-42m", "lattice_lengths_A": [6.153, 6.153, 11.938], "face": "(001)", "cells_in_the_ending": 1, "outer_planes_before_relaxing": "Cu, Te₂ at 1.3 Å, CdGe at 3.0 Å (the cut goes through a plane of Cu₂, and leaves it partly filled, with Cu)", "on_the_relaxed_bare_face": "each element's outermost atom lies at a depth of 0.0 Å for Cu, 0.1 Å for Te, 1.7 Å for Cd and 1.8 Å for Ge", "note": "The lattice lengths are the unstrained crystal's, and the bare levels the strained film's.", "hse06_gap_eV": 0.53, "r2scan_rvv10_gap_without_spin_orbit_coupling_eV": 0.16, "spin_orbit_coupling_included": true, "bare_ionisation_energy_eV": 4.81, "bare_electron_affinity_eV": 4.29}, "fit": "1 cell of Cu₂CdGeTe₄(001) on 2 of ZnTe(100), with [100] along [001], in 37.0 Å² and 56 atoms; the film is strained by −1.1% and −1.1% in the plane and +1.5% along its normal", "values": {"valence_offset_eV": -0.17, "conduction_offset_eV": -1.68, "work_of_separation_J_per_m2": 0.93, "shortest_distance_across_A": 2.55, "interface_dipole_eV": -0.55, "alignment": "staggered (type II), with the lower conduction edge in Cu₂CdGeTe₄ and the higher valence edge in ZnTe"}, "standard_errors": {}, "definitions": {"valence_offset_eV": "The film's valence edge less the substrate's.", "conduction_offset_eV": "The film's conduction edge less the substrate's.", "work_of_separation_J_per_m2": "The energy to part the interface into two relaxed slabs, with the film still strained.", "shortest_distance_across_A": "The shortest distance between an atom of the substrate and one of the film.", "interface_dipole_eV": "How far joining raises the film's levels against the substrate's, from where a common vacuum level puts them."}, "search": ["the learned potential PET-MAD, with D3's dispersion, relaxed 32 placings of 2 pairs of endings, and has a work of separation of 0.97 J/m² for this one", "ZnTe(100) is made neutral by a partly filled outer plane, and ends, before relaxing and in 2 cells of its face, in Zn, Te₂ at 1.5 Å", "Cu₂CdGeTe₄ ends, before relaxing and in one cell of its face, in Cu, Te₂ at 1.3 Å, CdGe at 3.0 Å (the cut goes through a plane of Cu₂, and leaves it partly filled, with Cu)"], "other_endings": ["in the same DFT with ZnTe ending in Te, Zn₂ at 1.5 Å, which ranks 0.86 J/m² behind: valence offset +1.80 eV, conduction offset +0.29 eV, dipole +0.43 eV and work of separation 0.30 J/m², with a bare ionisation energy of 6.17 eV for ZnTe and Cu–Te nearest across (its joined cell's furthest atom, of Cu, moved 0.81 Å; less sure, for charge in r²SCAN's own bands and a rearranged bare slab)"], "bonding": "shortest distance across 2.55 Å (Cu–Te, the film's atom first); contacts within 1.17 times their covalent radii and 0.7 Å of both atoms' shortest: Cu–Te 5.4 per nm² at 2.55 Å, Te–Zn 5.4 per nm² at 2.68 Å", "structure": {"cell_A": [[4.303, 4.303, 0.0], [-4.303, 4.303, 0.0], [0.0, 0.0, 53.76]], "symbols": "Zn Te Te Zn Zn Te Te Zn Zn Te Te Zn Zn Te Te Zn Zn Te Te Zn Zn Te Te Zn Cu Te Te Cd Ge Te Te Cu Cu Te Te Cd Ge Te Te Cu Cu Te Te Cd Ge Te Te Cu Cu Te Te Cd Ge Te Te Cu", "substrate_atoms": 24, "positions_from_the_learned_potential_A": [[-0.0, 0.01, 7.01], [0.0, 6.18, 7.05], [0.0, 2.44, 7.05], [-2.15, 6.45, 8.64], [-2.15, 2.15, 8.64], [-2.16, 4.3, 10.18], [2.17, 4.3, 10.18], [-4.3, 4.3, 11.7], [0.0, 4.3, 11.7], [0.0, 6.45, 13.23], [0.0, 2.15, 13.23], [2.15, 2.15, 14.75], [-2.15, 2.15, 14.75], [-2.15, 4.3, 16.27], [2.15, 4.3, 16.27], [-4.3, 4.3, 17.79], [0.0, 4.3, 17.79], [0.01, 6.46, 19.3], [-0.02, 2.15, 19.3], [-2.16, 6.45, 20.79], [2.15, 6.45, 20.86], [-2.2, 4.33, 22.34], [2.19, 4.26, 22.34], [-0.01, 4.3, 23.71], [-0.0, 4.28, 46.75], [-2.4, 4.46, 46.71], [2.4, 4.09, 46.71], [2.14, 6.43, 45.13], [-2.16, 6.43, 45.0], [0.08, 2.14, 43.38], [-0.1, 6.42, 43.38], [-0.01, 8.59, 42.02], [-0.01, 4.29, 42.02], [2.14, 4.4, 40.65], [-2.17, 4.16, 40.65], [-2.16, 6.43, 38.99], [2.14, 6.43, 38.99], [0.11, 6.43, 37.32], [-0.13, 2.13, 37.33], [-0.01, 4.28, 35.96], [-0.01, 8.59, 35.96], [-2.17, 4.4, 34.59], [2.14, 4.16, 34.59], [2.15, 6.43, 32.93], [-2.16, 6.43, 32.93], [0.11, 2.13, 31.27], [-0.13, 6.44, 31.27], [-0.01, 8.59, 29.9], [-0.01, 4.29, 29.9], [2.14, 4.43, 28.54], [-2.17, 4.15, 28.53], [-2.16, 6.44, 26.94], [2.15, 6.44, 26.85], [0.06, 6.49, 25.23], [-0.08, 2.1, 25.23], [-0.0, 8.6, 23.78]], "relaxed_positions_A": [[-0.0, 0.01, 7.01], [0.0, 6.18, 7.05], [0.0, 2.44, 7.05], [-2.15, 6.45, 8.64], [-2.15, 2.15, 8.64], [-2.16, 4.3, 10.18], [2.17, 4.3, 10.18], [-4.3, 4.3, 11.7], [0.0, 4.3, 11.7], [0.0, 6.45, 13.23], [0.0, 2.15, 13.23], [2.15, 2.15, 14.75], [-2.15, 2.15, 14.75], [-2.15, 4.3, 16.27], [2.15, 4.3, 16.27], [-4.3, 4.3, 17.79], [0.0, 4.3, 17.79], [0.02, 6.45, 19.31], [-0.02, 2.15, 19.31], [-2.15, 6.45, 20.78], [2.15, 6.45, 20.86], [-2.21, 4.34, 22.34], [2.2, 4.26, 22.34], [-0.0, 4.3, 23.69], [0.0, 4.29, 46.76], [-2.4, 4.47, 46.71], [2.4, 4.1, 46.71], [2.14, 6.44, 45.13], [-2.16, 6.44, 45.0], [0.08, 2.15, 43.38], [-0.1, 6.43, 43.38], [-0.01, 8.59, 42.02], [-0.01, 4.29, 42.02], [2.14, 4.41, 40.65], [-2.16, 4.17, 40.65], [-2.15, 6.44, 38.99], [2.15, 6.44, 38.99], [0.12, 6.44, 37.33], [-0.12, 2.14, 37.33], [-0.01, 4.29, 35.96], [-0.01, 8.6, 35.96], [-2.16, 4.41, 34.59], [2.14, 4.17, 34.59], [2.15, 6.44, 32.93], [-2.16, 6.44, 32.93], [0.12, 2.14, 31.27], [-0.12, 6.44, 31.27], [-0.01, 8.59, 29.9], [-0.01, 4.29, 29.9], [2.14, 4.43, 28.55], [-2.16, 4.15, 28.55], [-2.16, 6.44, 26.94], [2.15, 6.44, 26.85], [0.07, 6.49, 25.23], [-0.08, 2.1, 25.23], [-0.0, 8.6, 23.78]], "largest_force_eV_per_A": 0.016}, "notes_on_the_results": {"known_limit": "Our DFT code often warns that a k-mesh, which is shifted off Γ, lacks the crystal's symmetry. For 107 bulk crystals with that warning, the HSE06 gaps were within 0.1 eV of VASP's. Its effect on the slabs is untested. ", "warnings": ["ZnTe's bare levels, and so the dipole, are those of its partly filled plane, and may be far from a real surface's. So may the line-up, where the crystals hardly bond.", "Cu₂CdGeTe₄'s bare levels, and so the dipole, are those of its partly filled plane, and may be far from a real surface's. So may the line-up, where the crystals hardly bond.", "Alone, the slab of ZnTe has rearranged, moving an atom of Zn by 1.4 Å. Its bare levels are that slab's, and the work is measured against it.", "Alone, the slab of Cu₂CdGeTe₄ has rearranged, moving an atom of Cu by 1.3 Å. Its bare levels are that slab's, and the work is measured against it."]}, "run_times": ["structure search with the learned potential PET-MAD and D3 (56 atoms): 113 s on 16 vCPUs (AMD EPYC).", "r²SCAN+rVV10 potentials and edges of a bulk crystal in our DFT code, 2 runs (2 to 8 atoms): 4 to 7 s each on 16 vCPUs (AMD EPYC).", "HSE06 band edges of a bulk crystal in our DFT code, 2 runs (2 to 8 atoms): 26 to 37 s each on 16 vCPUs (AMD EPYC, Intel Xeon).", "r²SCAN+rVV10 relaxation of a slab in our DFT code, 5 runs (24 to 56 atoms): 18 to 195 s each on 16 vCPUs (AMD EPYC).", "r²SCAN+rVV10 single point of a slab in our DFT code, 5 runs (24 to 56 atoms): 14 to 88 s each on 16 vCPUs (AMD EPYC)."]}